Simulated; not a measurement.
{"series": "Adsorption of the compounds SiX4 on bare NiSi(010), in the setting Pnma, whose b is the shortest axis", "what_changes": "the ligands", "about": "These values are gathered from the members' own records, and the series may have further members that aren't given here. A pair of members is compared in the methods that have both. The methods disagree on it if two put it in opposite orders, each by more than any stated margin, and it's otherwise too close to tell if one is within that margin. Signs are counted likewise. A percentage is null where the mean size is within the margin. Agreement between methods doesn't show that they're right.", "quantities": [{"quantity": "adsorption energy, in eV", "methods_and_checks": ["Plane-wave PAW DFT, with one adsorbate in a periodic slab's cell. A learned potential proposed the poses, r²SCAN+rVV10 relaxed the best, and the other functionals took its lowest structure, which they relaxed again on metals and left as it was elsewhere, so another form may be lower in them. Each value is for the lowest structure found in which the adsorbate stays whole, counted from the clean slab and the free adsorbate, and is negative for binding. A member that reacted in every start, or in effect in its lowest structure, is missing. Reactions weren't searched for and no barrier was calculated, so a member with no remark on a lower product may be only metastable too. Members can also differ in their cell, as each one's coverage shows, and unlike surfaces in their slab's thickness and in how fully they're ended."], "members": [{"member": "SiH4", "note": "0.9 per nm²; Si bonded to the surface's Ni at 2.32 Å; counted from a metastable form of the clean slab; the search also met a lower product of a reaction, at -1.75 eV in r²SCAN+rVV10; its class is unchecked against measurements", "r²SCAN+rVV10": -0.95, "rev-vdW-DF2": -0.8, "vdW-DF2": 0.09, "RPBE": -0.2}, {"member": "SiF4", "note": "0.9 per nm²; no bond to the surface; counted from a metastable form of the clean slab; the search also met a lower product of a reaction, at -1.39 eV in r²SCAN+rVV10; its class is unchecked against measurements", "r²SCAN+rVV10": -0.28, "rev-vdW-DF2": -0.2, "vdW-DF2": -0.21}, {"member": "SiCl4", "note": "0.9 per nm²; Cl bonded to the surface's Ni at 2.33 Å; counted from a metastable form of the clean slab; the search also met a lower product of a reaction, at -2.17 eV in r²SCAN+rVV10; its class is unchecked against measurements; its own record has a doubt", "r²SCAN+rVV10": -1.4, "rev-vdW-DF2": -1.22}, {"member": "SiBr4", "note": "0.9 per nm²; Br bonded to the surface's Ni at 2.57 Å; counted from a metastable form of the clean slab; the search also met a lower product of a reaction, at -2.57 eV in r²SCAN+rVV10; its class is unchecked against measurements; its own record has a doubt", "r²SCAN+rVV10": -0.81, "rev-vdW-DF2": -0.69, "vdW-DF2": -0.47}, {"member": "SiI4", "note": "0.9 per nm²; I bonded to the surface's Ni at 2.58 Å, with 1 I–Si bond much stretched; counted from a metastable form of the clean slab; the search also met a lower product of a reaction, at -4.15 eV in r²SCAN+rVV10; its class is unchecked against measurements; its own record has a doubt", "r²SCAN+rVV10": -2.81}, {"member": "SiMe4", "note": "0.9 per nm²; H partly bonded to the surface's Ni at 2.06 Å; counted from a metastable form of the clean slab; its class is unchecked against measurements", "r²SCAN+rVV10": -0.52, "rev-vdW-DF2": -0.36, "vdW-DF2": -0.34}, {"member": "Si(OEt)4", "note": "0.4 per nm²; O bonded to the surface's Si at 1.95 Å; counted from a metastable form of the clean slab; its class is unchecked against measurements", "r²SCAN+rVV10": -1.59, "rev-vdW-DF2": -1.3, "vdW-DF2": -0.72}], "agreement": {"margin": 0.05, "all methods": {"on_each_member's_sign": {"agree": 5, "disagree": 1}, "on_each_pair's_order": {"agree": 12, "disagree": 3}}, "rev-vdW-DF2 against r²SCAN+rVV10": {"on_each_member's_sign": {"agree": 6, "disagree": 0}, "on_each_pair's_order": {"agree": 15, "disagree": 0}, "mean_difference": 0.163, "mean_absolute_difference_as_percent_of_the_mean_size": 17.7, "mean_absolute_difference_in_changes_between_members_as_percent_of_their_mean_size": 13.3}, "vdW-DF2 against r²SCAN+rVV10": {"on_each_member's_sign": {"agree": 4, "disagree": 1}, "on_each_pair's_order": {"agree": 7, "disagree": 3}, "mean_difference": 0.5, "mean_absolute_difference_as_percent_of_the_mean_size": 60.2, "mean_absolute_difference_in_changes_between_members_as_percent_of_their_mean_size": 86.2}}}]}